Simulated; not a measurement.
{"series": "added HF (1 for each (1×1) cell), on bare (111) faces of the class: oxide", "what_changes": "the material, and with it the slab's cell and thickness", "about": "These values are gathered from the members' own records, and the series may have further members that aren't given here. A pair of members is compared in the methods that have both. The methods disagree on it if two put it in opposite orders, each by more than any stated margin, and it's otherwise too close to tell if one is within that margin. Signs are counted likewise. A percentage is null where the mean size is within the margin. Agreement between methods doesn't show that they're right.", "quantities": [{"quantity": "the mean energy of HF(g) → HF(surface, split or whole), in eV", "methods_and_checks": ["r²SCAN+rVV10, on the lowest structures that a search on learned potentials and DFT's relaxations found. A mean or a change counts from the starting surface. RPBE, rev-vdW-DF2 and HSE06 are single points on the r²SCAN+rVV10 structures and lattice, and of those only rev-vdW-DF2 has dispersion. The cell keeps the untreated lattice, so a modified layer can be strained. Energies have no zero-point, thermal or spin–orbit terms, and none is a barrier. These values haven't been checked against measurements."], "members": [{"member": "bare bixbyite In₂O₃(111), at 0.6 per nm²", "note": "The added atoms lie on the surface, and break none of its back bonds. Still whole: 0 of the 1 HF.", "r²SCAN+rVV10": -2.17, "RPBE": -1.5, "rev-vdW-DF2": -1.86, "HSE06": -1.85}, {"member": "bare bixbyite Y₂O₃(111), at 0.5 per nm²", "note": "The added atoms lie on the surface, and break none of its back bonds. Still whole: 0 of the 1 HF.", "r²SCAN+rVV10": -3.07, "RPBE": -2.46, "rev-vdW-DF2": -2.82, "HSE06": -2.79}], "agreement": {"margin": 0.03, "all methods": {"on_each_member's_sign": {"agree": 2, "disagree": 0}, "on_each_pair's_order": {"agree": 1, "disagree": 0}}, "RPBE against r²SCAN+rVV10": {"on_each_member's_sign": {"agree": 2, "disagree": 0}, "on_each_pair's_order": {"agree": 1, "disagree": 0}, "mean_difference": 0.64, "mean_absolute_difference_as_percent_of_the_mean_size": 24.4, "mean_absolute_difference_in_changes_between_members_as_percent_of_their_mean_size": 6.7}, "rev-vdW-DF2 against r²SCAN+rVV10": {"on_each_member's_sign": {"agree": 2, "disagree": 0}, "on_each_pair's_order": {"agree": 1, "disagree": 0}, "mean_difference": 0.28, "mean_absolute_difference_as_percent_of_the_mean_size": 10.7, "mean_absolute_difference_in_changes_between_members_as_percent_of_their_mean_size": 6.7}, "HSE06 against r²SCAN+rVV10": {"on_each_member's_sign": {"agree": 2, "disagree": 0}, "on_each_pair's_order": {"agree": 1, "disagree": 0}, "mean_difference": 0.3, "mean_absolute_difference_as_percent_of_the_mean_size": 11.5, "mean_absolute_difference_in_changes_between_members_as_percent_of_their_mean_size": 4.4}}}, {"quantity": "the rise of the vacuum level over the slab's inside, in eV", "methods_and_checks": ["r²SCAN+rVV10, on the lowest structures that a search on learned potentials and DFT's relaxations found. A mean or a change counts from the starting surface. RPBE, rev-vdW-DF2 and HSE06 are single points on the r²SCAN+rVV10 structures and lattice, and of those only rev-vdW-DF2 has dispersion. The cell keeps the untreated lattice, so a modified layer can be strained. Energies have no zero-point, thermal or spin–orbit terms, and none is a barrier. These values haven't been checked against measurements."], "members": [{"member": "bare bixbyite In₂O₃(111), at 0.6 per nm²", "r²SCAN+rVV10": -0.13, "RPBE": -0.11, "rev-vdW-DF2": -0.12, "HSE06": -0.12}, {"member": "bare bixbyite Y₂O₃(111), at 0.5 per nm²", "r²SCAN+rVV10": -0.15, "RPBE": -0.13, "rev-vdW-DF2": -0.15, "HSE06": -0.15}], "agreement": {"margin": 0.03, "all methods": {"on_each_member's_sign": {"agree": 2, "disagree": 0}, "on_each_pair's_order": {"agree": 0, "disagree": 0, "too_close_to_tell": 1}}, "RPBE against r²SCAN+rVV10": {"on_each_member's_sign": {"agree": 2, "disagree": 0}, "on_each_pair's_order": {"agree": 0, "disagree": 0, "too_close_to_tell": 1}, "mean_difference": 0.02, "mean_absolute_difference_as_percent_of_the_mean_size": 14.3, "mean_absolute_difference_in_changes_between_members_as_percent_of_their_mean_size": null}, "rev-vdW-DF2 against r²SCAN+rVV10": {"on_each_member's_sign": {"agree": 2, "disagree": 0}, "on_each_pair's_order": {"agree": 0, "disagree": 0, "too_close_to_tell": 1}, "mean_difference": 0.005, "mean_absolute_difference_as_percent_of_the_mean_size": 3.6, "mean_absolute_difference_in_changes_between_members_as_percent_of_their_mean_size": null}, "HSE06 against r²SCAN+rVV10": {"on_each_member's_sign": {"agree": 2, "disagree": 0}, "on_each_pair's_order": {"agree": 0, "disagree": 0, "too_close_to_tell": 1}, "mean_difference": 0.005, "mean_absolute_difference_as_percent_of_the_mean_size": 3.6, "mean_absolute_difference_in_changes_between_members_as_percent_of_their_mean_size": null}}}]}